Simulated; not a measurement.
{"formula": "Rb2Ga2Si3O10", "space_group": "C2", "property": "Bader charges", "method": {"name": "r²SCAN, with Bader's analysis of the density", "program": "our DFT code", "known_error": "In our tests on over 100 crystals, our DFT code's and VASP's mean charges of an element differed by 0.01 e in the median, and by about 0.3 e at most, in perchlorates, where our DFT code's match a calculation with all the electrons."}, "notes": ["Sites are numbered by element in the order of the structure's list, and are given only where an element's atoms differ by 0.05 e or more.", "A Bader charge is not an oxidation state: in a salt it's usually smaller, and in an alloy it also counts how the atoms share the space.", "Our own script averages the atoms' charges, and gives any maximum of the density on a bond between two like atoms of a non-metal or metalloid to those atoms.", "The remaining notes are on the crystal's structure and ground state.", "The gap in r²SCAN is typically 20 to 30% too narrow, by our tests."], "structure": {"cell": {"a": 17.185, "b": 6.532, "c": 12.669, "beta": 132.55}, "sites": [["Rb", "4c", 0.1351, 0, 0.3747], ["Rb", "4c", 0.2351, 0.7465, 0.8768], ["Ga", "4c", 0.0516, 0.5106, 0.1847], ["Ga", "4c", 0.1262, 0.2562, 0.6905], ["Si", "2a", 0, 0.1217, 0], ["Si", "2b", 0, 0.8683, 0.5], ["Si", "4c", 0.0782, 0.5029, 0.4454], ["Si", "4c", 0.1357, 0.7536, 0.067], ["O", "4c", 0.0024, 0.2523, 0.1106], ["O", "4c", 0.0449, 0.4471, 0.6814], ["O", "4c", 0.0503, 0.708, 0.8966], ["O", "4c", 0.065, 0.003, 0.6446], ["O", "4c", 0.0853, 0.7254, 0.5141], ["O", "4c", 0.1058, 0.9754, 0.0954], ["O", "4c", 0.1321, 0.5267, 0.379], ["O", "4c", 0.1409, 0.5727, 0.1581], ["O", "4c", 0.1455, 0.3318, 0.5704], ["O", "4c", 0.248, 0.2739, 0.8795]], "relaxed_in": "r²SCAN", "starting_structure": "a guess, made by putting other elements into another crystal's structure, and relaxing or resizing it with learned potentials"}, "values": {"mean_charges_e": {"Rb": 0.9, "Ga": 2.0, "Si": 3.32, "O": -1.58}, "charges_of_unlike_sites_e": {"O1": -1.55, "O2": -1.55, "O3": -1.54, "O4": -1.55, "O5": -1.7, "O6": -1.7, "O7": -1.54, "O8": -1.55, "O9": -1.54, "O10": -1.54}, "mean_basin_volumes_Å3": {"Rb": 27.4, "Ga": 8.6, "Si": 2.8, "O": 17.6}}, "ground_state": {"method": "r²SCAN", "program": "our DFT code", "energy_above_hull_meV_per_atom": 0, "magnetic_order": "none"}, "notes_on_the_results": {"notes": ["The basins leave out 2% of the cell, where the density is under 0.001 electrons per bohr³."]}, "run_times": {"this_property": ["Our DFT code, r²SCAN single point with Bader charges (34 atoms, 81 k-points): 28 s on 16 vCPUs (Intel Xeon)."]}}